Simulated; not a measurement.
{"series": "Pd clusters on bare AlN(10-10)", "what_changes": "the number of atoms", "about": "These values are gathered from the members' own records, and the series may have further members that aren't given here. A pair of members is compared in the methods that have both. The methods disagree on it if two put it in opposite orders, each by more than any stated margin, and it's otherwise too close to tell if one is within that margin. Signs are counted likewise. A percentage is null where the mean size is within the margin. Agreement between methods doesn't show that they're right.", "quantities": [{"quantity": "binding of the last atom, against a lone adatom, in eV", "methods_and_checks": ["Slab DFT in our DFT code, on the lowest flat and heaped clusters that a search with learned potentials and DFT found. Each semilocal method relaxed those, and any hybrid's or VASP's values are single points. A positive binding is a gain. One that breaks or much stretches a bond of the slab counts as reacted, and is used only where no other was found, or where most clusters react. A cluster is heaped if an atom sits on top of others, or stands over 1.2 Å above one and clearly further from the slab, so an upright one counts. Any other is called flat, and can be tilted, puckered or even three-dimensional. Either may be a saddle. This method missed our own marks against measurements. In r²SCAN+rVV10, dimers' binding on metals had a median error of 47% (0.09 eV; always guessing the measured median gives 34%), too strong in 6 of 14, with the right sign in 10 of 11 changes over 0.1 eV. Lone atoms' binding, nearly all on metals, had a median error of 26% (0.53 eV; always guessing the measured median gives 15%), too strong in 21 of 26, with the right sign in 48 of 62 changes over 0.1 eV. Whether the flat cluster of six is the lower gave the observed wetting in 50 of 59 pairs, and wrongly said 'wets' in 9 and 'does not wet' in 0, while guessing that metals alone are wetted gets 50. No nitride, silica or passivated face was among these. The search can miss a form's lowest cluster, and the slab, its mesh or a sheet's cell can be too small. A search of twice the effort from another seed, on 25 random pairs whose surface mostly stays intact, ended over 0.1 eV lower for 8 of 129 structures and as much higher for 1 (by at most 1.2 eV, or 11% of that one's binding against free atoms). It found 6 forms that the first hadn't, and missed 3. With a denser mesh (and a metal one layer thicker) or a wider sheet, the binding per atom of 12 clusters of four against free atoms moved by at most 0.09 eV (2%). Heaped less flat moved by at most 0.11 eV (10% of its mean size), but for one case whose new search missed the lowest heap, by 2.0 eV."], "members": [{"member": "2 atoms", "note": "Its own record lists doubts.", "r²SCAN+rVV10": 0.37, "PBEsol": 0.41, "rev-vdW-DF2": 0.34, "HSE06+D3(BJ)": 0.22}, {"member": "3 atoms", "note": "Its own record lists doubts.", "r²SCAN+rVV10": 0.54, "PBEsol": 0.5, "rev-vdW-DF2": 0.31}, {"member": "4 atoms", "note": "Its own record lists doubts.", "r²SCAN+rVV10": 0.7, "PBEsol": 0.68, "rev-vdW-DF2": 0.65}, {"member": "5 atoms", "note": "Its own record lists doubts.", "r²SCAN+rVV10": 0.96, "PBEsol": 1.07, "rev-vdW-DF2": 0.92}, {"member": "6 atoms", "note": "In PBEsol and rev-vdW-DF2 a structure is from another search. Its own record lists doubts.", "r²SCAN+rVV10": 0.84, "PBEsol": 1.04, "rev-vdW-DF2": 0.83}], "agreement": {"margin": 0.05, "all methods": {"on_each_member's_sign": {"agree": 5, "disagree": 0}, "on_each_pair's_order": {"agree": 8, "disagree": 0, "too_close_to_tell": 2}}, "PBEsol against r²SCAN+rVV10": {"on_each_member's_sign": {"agree": 5, "disagree": 0}, "on_each_pair's_order": {"agree": 9, "disagree": 0, "too_close_to_tell": 1}, "mean_difference": 0.058, "mean_absolute_difference_as_percent_of_the_mean_size": 12.0, "mean_absolute_difference_in_changes_between_members_as_percent_of_their_mean_size": 41.2}, "rev-vdW-DF2 against r²SCAN+rVV10": {"on_each_member's_sign": {"agree": 5, "disagree": 0}, "on_each_pair's_order": {"agree": 9, "disagree": 0, "too_close_to_tell": 1}, "mean_difference": -0.072, "mean_absolute_difference_as_percent_of_the_mean_size": 10.6, "mean_absolute_difference_in_changes_between_members_as_percent_of_their_mean_size": 31.1}}}, {"quantity": "energy per atom over the bulk metal, in eV", "methods_and_checks": ["Slab DFT in our DFT code, on the lowest flat and heaped clusters that a search with learned potentials and DFT found. Each semilocal method relaxed those, and any hybrid's or VASP's values are single points. A positive binding is a gain. One that breaks or much stretches a bond of the slab counts as reacted, and is used only where no other was found, or where most clusters react. A cluster is heaped if an atom sits on top of others, or stands over 1.2 Å above one and clearly further from the slab, so an upright one counts. Any other is called flat, and can be tilted, puckered or even three-dimensional. Either may be a saddle. This method missed our own marks against measurements. In r²SCAN+rVV10, dimers' binding on metals had a median error of 47% (0.09 eV; always guessing the measured median gives 34%), too strong in 6 of 14, with the right sign in 10 of 11 changes over 0.1 eV. Lone atoms' binding, nearly all on metals, had a median error of 26% (0.53 eV; always guessing the measured median gives 15%), too strong in 21 of 26, with the right sign in 48 of 62 changes over 0.1 eV. Whether the flat cluster of six is the lower gave the observed wetting in 50 of 59 pairs, and wrongly said 'wets' in 9 and 'does not wet' in 0, while guessing that metals alone are wetted gets 50. No nitride, silica or passivated face was among these. The search can miss a form's lowest cluster, and the slab, its mesh or a sheet's cell can be too small. A search of twice the effort from another seed, on 25 random pairs whose surface mostly stays intact, ended over 0.1 eV lower for 8 of 129 structures and as much higher for 1 (by at most 1.2 eV, or 11% of that one's binding against free atoms). It found 6 forms that the first hadn't, and missed 3. With a denser mesh (and a metal one layer thicker) or a wider sheet, the binding per atom of 12 clusters of four against free atoms moved by at most 0.09 eV (2%). Heaped less flat moved by at most 0.11 eV (10% of its mean size), but for one case whose new search missed the lowest heap, by 2.0 eV."], "members": [{"member": "2 atoms", "note": "Its own record lists doubts.", "r²SCAN+rVV10": 1.2, "PBEsol": 1.18, "rev-vdW-DF2": 1.02}, {"member": "3 atoms", "note": "Its own record lists doubts.", "r²SCAN+rVV10": 1.08, "PBEsol": 1.08, "rev-vdW-DF2": 0.97}, {"member": "4 atoms", "note": "Its own record lists doubts.", "r²SCAN+rVV10": 0.98, "PBEsol": 0.98, "rev-vdW-DF2": 0.86}, {"member": "5 atoms", "note": "Its own record lists doubts.", "r²SCAN+rVV10": 0.87, "PBEsol": 0.85, "rev-vdW-DF2": 0.74}, {"member": "6 atoms", "note": "In PBEsol and rev-vdW-DF2 a structure is from another search. Its own record lists doubts.", "r²SCAN+rVV10": 0.82, "PBEsol": 0.77, "rev-vdW-DF2": 0.68}], "agreement": {"margin": 0.04, "all methods": {"on_each_member's_sign": {"agree": 5, "disagree": 0}, "on_each_pair's_order": {"agree": 10, "disagree": 0}}, "PBEsol against r²SCAN+rVV10": {"on_each_member's_sign": {"agree": 5, "disagree": 0}, "on_each_pair's_order": {"agree": 10, "disagree": 0}, "mean_difference": -0.018, "mean_absolute_difference_as_percent_of_the_mean_size": 1.8, "mean_absolute_difference_in_changes_between_members_as_percent_of_their_mean_size": 12.4}, "rev-vdW-DF2 against r²SCAN+rVV10": {"on_each_member's_sign": {"agree": 5, "disagree": 0}, "on_each_pair's_order": {"agree": 10, "disagree": 0}, "mean_difference": -0.136, "mean_absolute_difference_as_percent_of_the_mean_size": 13.7, "mean_absolute_difference_in_changes_between_members_as_percent_of_their_mean_size": 16.5}}}, {"quantity": "heaped less flat, for the whole cluster (positive if flat is lower), in eV", "methods_and_checks": ["Slab DFT in our DFT code, on the lowest flat and heaped clusters that a search with learned potentials and DFT found. Each semilocal method relaxed those, and any hybrid's or VASP's values are single points. A positive binding is a gain. One that breaks or much stretches a bond of the slab counts as reacted, and is used only where no other was found, or where most clusters react. A cluster is heaped if an atom sits on top of others, or stands over 1.2 Å above one and clearly further from the slab, so an upright one counts. Any other is called flat, and can be tilted, puckered or even three-dimensional. Either may be a saddle. This method missed our own marks against measurements. In r²SCAN+rVV10, dimers' binding on metals had a median error of 47% (0.09 eV; always guessing the measured median gives 34%), too strong in 6 of 14, with the right sign in 10 of 11 changes over 0.1 eV. Lone atoms' binding, nearly all on metals, had a median error of 26% (0.53 eV; always guessing the measured median gives 15%), too strong in 21 of 26, with the right sign in 48 of 62 changes over 0.1 eV. Whether the flat cluster of six is the lower gave the observed wetting in 50 of 59 pairs, and wrongly said 'wets' in 9 and 'does not wet' in 0, while guessing that metals alone are wetted gets 50. No nitride, silica or passivated face was among these. The search can miss a form's lowest cluster, and the slab, its mesh or a sheet's cell can be too small. A search of twice the effort from another seed, on 25 random pairs whose surface mostly stays intact, ended over 0.1 eV lower for 8 of 129 structures and as much higher for 1 (by at most 1.2 eV, or 11% of that one's binding against free atoms). It found 6 forms that the first hadn't, and missed 3. With a denser mesh (and a metal one layer thicker) or a wider sheet, the binding per atom of 12 clusters of four against free atoms moved by at most 0.09 eV (2%). Heaped less flat moved by at most 0.11 eV (10% of its mean size), but for one case whose new search missed the lowest heap, by 2.0 eV."], "members": [{"member": "3 atoms", "note": "Its own record lists doubts.", "r²SCAN+rVV10": 1.32, "PBEsol": 1.39, "rev-vdW-DF2": 1.24}, {"member": "4 atoms", "note": "Its own record lists doubts.", "r²SCAN+rVV10": 0.16, "PBEsol": 0.06, "rev-vdW-DF2": 0.2, "HSE06+D3(BJ)": 0.37}, {"member": "5 atoms", "note": "Its own record lists doubts.", "r²SCAN+rVV10": 0.04, "PBEsol": -0.03, "rev-vdW-DF2": 0.1}, {"member": "6 atoms", "note": "In PBEsol and rev-vdW-DF2 a structure is from another search. Its own record lists doubts.", "r²SCAN+rVV10": 0.22, "PBEsol": 0.29, "rev-vdW-DF2": 0.24, "HSE06+D3(BJ)": 0.04}], "agreement": {"margin": 0.05, "all methods": {"on_each_member's_sign": {"agree": 2, "disagree": 0, "too_close_to_tell": 2}, "on_each_pair's_order": {"agree": 5, "disagree": 1}}, "PBEsol against r²SCAN+rVV10": {"on_each_member's_sign": {"agree": 3, "disagree": 0, "too_close_to_tell": 1}, "on_each_pair's_order": {"agree": 6, "disagree": 0}, "mean_difference": -0.0075, "mean_absolute_difference_as_percent_of_the_mean_size": 17.8, "mean_absolute_difference_in_changes_between_members_as_percent_of_their_mean_size": 16.7}, "rev-vdW-DF2 against r²SCAN+rVV10": {"on_each_member's_sign": {"agree": 3, "disagree": 0, "too_close_to_tell": 1}, "on_each_pair's_order": {"agree": 5, "disagree": 0, "too_close_to_tell": 1}, "mean_difference": 0.01, "mean_absolute_difference_as_percent_of_the_mean_size": 11.5, "mean_absolute_difference_in_changes_between_members_as_percent_of_their_mean_size": 11.3}, "HSE06+D3(BJ) against r²SCAN+rVV10": {"on_each_member's_sign": {"agree": 1, "disagree": 0, "too_close_to_tell": 1}, "on_each_pair's_order": {"agree": 0, "disagree": 1}, "mean_difference": 0.015, "mean_absolute_difference_as_percent_of_the_mean_size": 102.6, "mean_absolute_difference_in_changes_between_members_as_percent_of_their_mean_size": 650.0}}}]}